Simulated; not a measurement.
{"formula": "FrTl2In", "space_group": "P2_1/m", "property": "Bader charges", "method": {"name": "r²SCAN, with Bader's analysis of the density", "program": "our DFT code", "known_error": "In our tests on over 100 crystals, our DFT code's and VASP's mean charges of an element differed by 0.01 e in the median, and by about 0.3 e at most, in perchlorates, where our DFT code's match a calculation with all the electrons."}, "notes": ["Sites are numbered by element in the order of the structure's list, and are given only where an element's atoms differ by 0.05 e or more.", "A Bader charge is not an oxidation state: in a salt it's usually smaller, and in an alloy it also counts how the atoms share the space.", "Our own script averages the atoms' charges, and gives any maximum of the density on a bond between two like atoms of a non-metal or metalloid to those atoms.", "Electrons between the atoms, as in an electride, count as an atom's unless the density has a maximum there.", "The values leave out spin–orbit coupling.", "The remaining notes are on the crystal's structure and ground state.", "Nearly all the compounds of Fr from which the hull is built are copies of like elements' compounds, so a missing competing phase is likelier than usual."], "structure": {"cell": {"a": 6.982, "b": 5.038, "c": 9.4, "beta": 111.23}, "sites": [["Fr", "2e", 0.2053, 0.25, 0.4171], ["Tl", "2e", 0.1419, 0.25, 0.8952], ["Tl", "2e", 0.5973, 0.25, 0.2071], ["In", "2e", 0.6856, 0.25, 0.8942]], "relaxed_in": "r²SCAN", "starting_structure": "a guess, made by putting other elements into another crystal's structure, with its cell estimated from like compounds, by learned potentials and a fit to DFT's volumes"}, "values": {"mean_charges_e": {"Fr": 0.65, "Tl": -0.28, "In": -0.08}, "charges_of_unlike_sites_e": {"Tl1": -0.25, "Tl2": -0.32}, "mean_basin_volumes_Å3": {"Fr": 47.3, "Tl": 37.1, "In": 32.7}}, "ground_state": {"method": "r²SCAN", "program": "our DFT code", "energy_above_hull_meV_per_atom": 28, "magnetic_order": "none"}, "run_times": {"this_property": ["Our DFT code, r²SCAN single point with Bader charges (8 atoms, 300 k-points): 17 s on 16 vCPUs (Intel Xeon)."]}}